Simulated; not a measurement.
{"material": "C2/c CaAl₄O₇(100) on C2/c Ba₂ZnO₃(001)", "family": "junctions of semiconductors and insulators", "design": {"substrate": "Ba2ZnO3", "film": "CaAl4O7", "fit": 1}, "method": "One abrupt interface between two stoichiometric slabs in vacuum, at 0 K, with the film strained to the substrate. Indices are on the axes of each space group's standard setting. Each crystal was relaxed beforehand in r²SCAN+rVV10 in VASP. The learned potential PET-MAD ranked its faces and endings, and with D3 chose the arrangement, and but for magnetic metals and some other magnets set the film's thinning and inner displacements and each slab's far face, which DFT holds as they are. r²SCAN+rVV10 in our DFT code (PAW, 480 eV, dipole correction) relaxed up to 6 Å on each side of the interface, and the same atoms of each slab alone, for up to three pairs of endings. The values are those of the pair with the highest work of separation less the cost of its two cuts, which is the potential's less what the bare slabs gain in DFT. Band edges are those of the unstrained bulk crystals in HSE06, plus any spin–orbit shift from r²SCAN in VASP, lined up by the atoms' potentials in each slab's middle, and followed to the interface along any field there.", "check_against_measurements": {"summary": "The valence offsets were compared with published measurements on 103 pairs, whatever face was measured, and the conduction offsets on 40, many of them derived from measured gaps. They were 0.91 and 0.93 eV off (root mean square). Half of the valence offsets were within 0.38 eV, but 19 missed by over 1 eV, and the worst by 3.9 eV. Sorted afterwards, those with a face that is said to be made neutral by a partly filled plane, or with a warning of a field, did no better than predicting no change, and those with a gap of over 6 eV were about 1.2 eV off. The work and the dipole are unchecked. About a fifth of the library was added after this comparison: most of its magnets, ordered alloys and semimetals, every crystal of over 24 atoms, and those with Pr, Nd or a noble gas.", "properties": {"valence offset": {"bar": "missed, with a mean error in a change of 0.92 eV, against a bar of 0.35 and 1.76 for predicting no change", "least_change_taken_as_resolved": "0.95 eV"}, "conduction offset": {"bar": "missed, with a mean error in a change of 0.70 eV, against a bar of 0.35 and 1.42 for predicting no change", "least_change_taken_as_resolved": "0.95 eV"}}}, "known_limit": "Our DFT code often warns that a k-mesh, which is shifted off Γ, lacks the crystal's symmetry. For 107 bulk crystals with that warning, the HSE06 gaps were within 0.1 eV of VASP's. Its effect on the slabs is untested.", "warnings": ["Nothing tests how far the two crystals would react in time, or whether this interface could be grown. Other faces, endings or oxygen contents can give very different values."], "caution": "Some of these results are doubtful; see the notes after them.", "substrate": {"formula": "Ba2ZnO3", "space_group": "C2/c", "lattice_lengths_A": [5.803, 11.328, 12.557], "face": "(001)", "cells_in_the_ending": 1, "outer_planes_before_relaxing": "O, Ba at 0.5 Å, BaO at 1.4 Å, Zn at 1.6 Å", "on_the_relaxed_bare_face": "each element's outermost atom lies at a depth of 0.0 Å for O, 0.3 Å for Ba and 1.3 Å for Zn", "hse06_gap_eV": 4.47, "r2scan_rvv10_gap_without_spin_orbit_coupling_eV": 3.44, "spin_orbit_coupling_included": true, "bare_ionisation_energy_eV": 5.2, "bare_electron_affinity_eV": 0.74}, "film": {"formula": "CaAl4O7", "space_group": "C2/c", "lattice_lengths_A": [12.825, 8.862, 5.441], "face": "(100)", "cells_in_the_ending": 1, "outer_planes_before_relaxing": "CaO, Al₂O₄ at 1.4 Å, Al₂ at 2.0 Å, O₂ at 2.4 Å (the cut goes through a plane of Ca₂O₂, and leaves it partly filled, with CaO)", "on_the_relaxed_bare_face": "each element's outermost atom lies at a depth of 0.0 Å for O, 0.4 Å for Ca and 1.1 Å for Al", "note": "The lattice lengths are the unstrained crystal's, and the bare levels the strained film's.", "hse06_gap_eV": 5.88, "r2scan_rvv10_gap_without_spin_orbit_coupling_eV": 4.73, "spin_orbit_coupling_included": false, "bare_ionisation_energy_eV": 7.1, "bare_electron_affinity_eV": 1.22}, "fit": "2 cells of CaAl₄O₇(100) on 3 of Ba₂ZnO₃(001), with [01-1] along [310], in 98.6 Å² and 252 atoms; the film is strained by +4.1% and −1.8% in the plane and −0.7% along its normal", "values": {"valence_offset_eV": -1.2, "conduction_offset_eV": 0.21, "work_of_separation_J_per_m2": 1.51, "shortest_distance_across_A": 1.72, "interface_dipole_eV": 0.7, "alignment": "straddling (type I), with the lower conduction edge in Ba₂ZnO₃ and the higher valence edge in Ba₂ZnO₃"}, "standard_errors": {}, "definitions": {"valence_offset_eV": "The film's valence edge less the substrate's.", "conduction_offset_eV": "The film's conduction edge less the substrate's.", "work_of_separation_J_per_m2": "The energy to part the interface into two relaxed slabs, with the film still strained.", "shortest_distance_across_A": "The shortest distance between an atom of the substrate and one of the film.", "interface_dipole_eV": "How far joining raises the film's levels against the substrate's, from where a common vacuum level puts them."}, "search": ["the learned potential PET-MAD, with D3's dispersion, relaxed 32 placings, and has a work of separation of 1.58 J/m² for this one", "Ba₂ZnO₃ ends, before relaxing and in one cell of its face, in O, Ba at 0.5 Å, BaO at 1.4 Å, Zn at 1.6 Å", "CaAl₄O₇ ends, before relaxing and in one cell of its face, in CaO, Al₂O₄ at 1.4 Å, Al₂ at 2.0 Å, O₂ at 2.4 Å (the cut goes through a plane of Ca₂O₂, and leaves it partly filled, with CaO)"], "other_endings": [], "bonding": "shortest distance across 1.72 Å (Al–O, the film's atom first); contacts within 1.17 times their covalent radii and 0.7 Å of both atoms' shortest: Al–O 2.0 per nm² at 1.72–1.75 Å, O–Zn 1.0 per nm² at 2.04 Å, Ca–O 3.0 per nm² at 2.20–2.52 Å, O–Ba 10.1 per nm² at 2.61–3.24 Å, Ca–Zn 1.0 per nm² at 2.92 Å, Al–Ba 1.0 per nm² at 3.32 Å", "structure": {"cell_A": [[8.704, 5.664, 0.0], [-8.704, 5.664, 0.0], [0.0, 0.0, 50.4]], "symbols": "O Ba O Ba Zn O O Zn Ba O Ba O O Ba O Ba Zn O O Zn Ba O Ba O O Ba O Ba Zn O O Zn Ba O Ba O O Ba O Ba Zn O O Zn Ba O Ba O O Ba O Ba Zn O O Zn Ba O Ba O O Ba O Ba Zn O O Zn Ba O Ba O O Ba O Ba Zn O O Zn Ba O Ba O O Ba O Ba Zn O O Zn Ba O Ba O O Ba O Ba Zn O O Zn Ba O Ba O Ca O O O O O Al Al Al Al O O O O Al Al Al Al O O O O Ca Ca O O O O O O Al Al Al Al O O O O Al Al Al Al O O O O Ca Ca O O O O O O Al Al Al Al O O O O Al Al Al Al O O O O Ca O Ca O O O O O Al Al Al Al O O O O Al Al Al Al O O O O Ca Ca O O O O O O Al Al Al Al O O O O Al Al Al Al O O O O Ca Ca O O O O O O Al Al Al Al O O O O Al Al Al Al O O O O Ca O", "substrate_atoms": 108, "positions_from_the_learned_potential_A": [[-5.1, 4.36, 7.07], [0.28, 9.94, 7.39], [0.01, 7.61, 8.23], [3.23, 7.99, 8.45], [0.35, 5.69, 8.4], [2.01, 5.61, 9.53], [-6.74, 4.57, 9.56], [-2.2, 5.65, 10.65], [0.68, 7.97, 10.83], [3.86, 7.58, 11.05], [-5.11, 4.48, 11.76], [0.54, 10.21, 12.29], [0.85, 6.78, 13.15], [-2.2, 6.84, 13.66], [-5.4, 3.73, 14.39], [0.7, 9.0, 14.63], [-5.11, 5.64, 14.77], [-3.47, 5.63, 15.85], [-0.57, 6.74, 15.85], [-7.63, 5.64, 16.94], [-4.74, 3.34, 17.07], [1.36, 9.39, 17.32], [1.06, 6.84, 18.04], [-1.98, 6.78, 18.56], [-4.58, 4.55, 19.42], [1.04, 10.12, 19.97], [0.93, 7.6, 20.59], [3.83, 7.91, 20.88], [1.17, 5.77, 21.21], [2.75, 6.06, 22.44], [-6.01, 4.61, 22.22], [-1.38, 5.66, 23.11], [1.31, 7.94, 24.13], [-1.31, 7.54, 23.68], [-4.17, 4.23, 24.15], [-6.25, 4.11, 25.56], [6.51, 4.36, 7.07], [3.18, 4.28, 7.39], [2.92, 1.95, 8.23], [-2.57, 7.99, 8.45], [-5.45, 5.69, 8.4], [-3.8, 5.61, 9.53], [4.86, 4.57, 9.56], [-8.0, 5.65, 10.65], [-5.12, 7.97, 10.83], [-1.95, 7.58, 11.05], [6.49, 4.48, 11.76], [3.44, 4.55, 12.29], [-4.96, 6.78, 13.15], [0.7, 1.18, 13.66], [-2.5, 9.39, 14.39], [3.6, 3.34, 14.63], [6.5, 5.64, 14.77], [8.14, 5.63, 15.85], [-6.37, 6.74, 15.85], [3.97, 5.64, 16.94], [-1.84, 9.0, 17.07], [4.26, 3.73, 17.32], [-4.74, 6.84, 18.04], [0.92, 1.12, 18.56], [-1.68, 10.21, 19.42], [4.02, 4.45, 19.94], [-5.15, 7.55, 20.6], [-1.74, 7.93, 20.94], [-4.73, 5.67, 21.03], [-3.09, 5.67, 22.04], [5.58, 4.27, 22.03], [-7.21, 5.83, 23.01], [-4.71, 8.08, 23.25], [1.43, 2.0, 23.36], [-1.66, 10.09, 24.15], [3.54, 4.16, 25.17], [0.7, 4.36, 7.07], [-2.62, 4.28, 7.39], [-2.89, 1.95, 8.23], [0.33, 2.32, 8.45], [6.15, 5.69, 8.4], [7.81, 5.61, 9.53], [-0.94, 4.57, 9.56], [3.6, 5.65, 10.65], [-2.22, 2.31, 10.83], [0.96, 1.92, 11.05], [0.69, 4.48, 11.76], [-2.36, 4.55, 12.29], [6.65, 6.78, 13.15], [3.6, 6.84, 13.66], [0.4, 3.73, 14.39], [-2.2, 3.34, 14.63], [0.69, 5.64, 14.77], [2.33, 5.63, 15.85], [5.23, 6.74, 15.85], [-1.83, 5.64, 16.94], [1.06, 3.34, 17.07], [-1.54, 3.73, 17.32], [6.87, 6.84, 18.04], [3.82, 6.78, 18.56], [1.23, 4.55, 19.42], [-1.85, 4.48, 19.91], [-2.17, 1.82, 20.73], [1.03, 2.42, 20.73], [6.78, 5.56, 21.11], [-0.25, 11.09, 22.22], [-0.19, 4.64, 21.98], [3.89, 5.8, 23.97], [-1.26, 2.35, 23.15], [5.68, 6.61, 24.15], [0.87, 3.65, 25.41], [-1.67, 4.55, 24.64], [5.42, 4.01, 42.85], [-1.22, 8.8, 43.33], [3.96, 5.59, 42.28], [3.39, 2.95, 42.48], [-2.96, 7.75, 41.69], [1.22, 4.96, 42.5], [-1.32, 7.44, 42.09], [-0.25, 4.19, 42.27], [-4.61, 7.22, 41.71], [2.7, 4.43, 41.86], [-1.34, 5.59, 41.64], [-0.11, 2.73, 41.2], [-5.11, 7.08, 40.01], [2.78, 4.25, 40.03], [-1.74, 5.59, 39.76], [-0.21, 2.76, 39.46], [3.78, 5.49, 39.18], [2.8, 2.7, 39.09], [5.42, 4.94, 39.29], [1.21, 2.18, 38.73], [-1.43, 7.19, 39.09], [-0.63, 4.41, 39.05], [-8.0, 5.9, 37.64], [-2.67, 8.76, 37.64], [-5.64, 5.91, 37.64], [3.67, 3.08, 37.64], [-0.52, 1.75, 36.22], [-1.43, 10.25, 36.23], [1.25, 4.1, 36.2], [-3.21, 6.93, 36.21], [2.88, 3.54, 36.15], [-4.84, 6.38, 36.16], [-0.24, 3.4, 35.66], [-1.72, 6.24, 35.66], [2.88, 1.95, 35.29], [3.86, 4.78, 35.3], [-0.5, 3.3, 33.89], [-1.48, 6.13, 33.89], [2.62, 1.85, 33.52], [4.1, 4.68, 33.52], [-0.49, 1.7, 33.03], [-1.48, 10.19, 33.02], [1.14, 1.15, 32.97], [5.59, 3.98, 32.97], [2.9, 3.5, 32.96], [-4.89, 6.32, 32.95], [-3.65, 7.82, 31.54], [1.68, 5.01, 31.54], [-1.29, 7.83, 31.54], [-0.68, 5.0, 31.54], [3.86, 3.74, 30.09], [-5.76, 6.65, 30.17], [-3.12, 6.03, 30.02], [1.15, 3.23, 29.94], [-1.5, 5.41, 30.04], [-0.47, 2.61, 30.04], [4.17, 5.36, 29.54], [2.69, 2.57, 29.44], [-1.34, 9.5, 29.15], [-0.39, 1.0, 29.15], [4.0, 5.35, 27.71], [3.16, 2.52, 27.66], [-1.43, 9.35, 27.38], [-0.24, 1.0, 27.34], [4.12, 3.74, 26.77], [-5.75, 6.57, 26.7], [-2.94, 8.89, 26.65], [1.24, 1.13, 26.52], [7.46, 5.34, 26.79], [-1.14, 2.43, 26.83], [-2.35, 6.79, 25.64], [-4.58, 6.61, 25.39], [-3.28, 4.01, 42.85], [-1.22, 3.14, 43.33], [-4.74, 5.59, 42.28], [3.39, 8.61, 42.48], [-2.96, 2.08, 41.69], [-7.49, 4.96, 42.5], [-1.32, 1.77, 42.09], [-0.25, 9.85, 42.27], [4.09, 7.22, 41.71], [-6.01, 4.43, 41.86], [7.37, 5.59, 41.64], [-0.11, 8.39, 41.2], [3.59, 7.08, 40.01], [-5.92, 4.25, 40.03], [6.96, 5.59, 39.76], [-0.21, 8.42, 39.46], [-4.92, 5.49, 39.18], [2.8, 8.36, 39.09], [-3.28, 4.94, 39.29], [1.21, 7.84, 38.73], [-1.43, 1.52, 39.09], [-0.63, 10.07, 39.05], [0.7, 5.9, 37.64], [-2.67, 3.1, 37.64], [3.06, 5.91, 37.64], [3.67, 8.75, 37.64], [-0.52, 7.42, 36.22], [-1.43, 4.59, 36.23], [1.25, 9.76, 36.2], [5.5, 6.93, 36.21], [2.88, 9.21, 36.15], [3.87, 6.38, 36.16], [-0.24, 9.07, 35.66], [6.98, 6.24, 35.66], [2.88, 7.61, 35.29], [-4.84, 4.78, 35.3], [-0.5, 8.97, 33.89], [7.23, 6.13, 33.89], [2.62, 7.51, 33.52], [-4.6, 4.68, 33.52], [-0.49, 7.37, 33.03], [-1.48, 4.53, 33.02], [1.14, 6.81, 32.97], [-3.11, 3.98, 32.97], [2.9, 9.16, 32.96], [3.81, 6.32, 32.95], [5.05, 7.82, 31.54], [-7.02, 5.01, 31.54], [-1.29, 2.16, 31.54], [-0.68, 10.66, 31.54], [-4.9, 3.74, 30.15], [3.01, 6.53, 30.18], [5.69, 6.05, 29.98], [1.16, 8.85, 30.25], [7.31, 5.44, 30.02], [-0.44, 8.27, 30.12], [-4.67, 5.4, 29.55], [2.63, 8.17, 29.69], [-1.58, 3.77, 29.24], [-0.38, 6.66, 29.34], [-5.28, 5.29, 27.88], [2.67, 8.01, 27.93], [-2.03, 3.81, 27.47], [-0.21, 6.48, 27.6], [-5.38, 3.73, 27.0], [2.73, 6.46, 27.03], [-3.64, 3.37, 26.9], [1.21, 5.68, 27.03], [-1.58, 5.47, 27.25], [-0.45, 8.02, 26.79], [5.57, 6.86, 26.34], [3.31, 7.01, 25.51]], "relaxed_positions_A": [[-5.1, 4.36, 7.07], [0.28, 9.94, 7.39], [0.01, 7.61, 8.23], [3.23, 7.99, 8.45], [0.35, 5.69, 8.4], [2.01, 5.61, 9.53], [-6.74, 4.57, 9.56], [-2.2, 5.65, 10.65], [0.68, 7.97, 10.83], [3.86, 7.58, 11.05], [-5.11, 4.48, 11.76], [0.54, 10.21, 12.29], [0.85, 6.78, 13.15], [-2.2, 6.84, 13.66], [-5.4, 3.73, 14.39], [0.7, 9.0, 14.63], [-5.11, 5.64, 14.77], [-3.47, 5.63, 15.85], [-0.57, 6.74, 15.85], [-7.63, 5.64, 16.94], [-4.74, 3.34, 17.07], [1.36, 9.39, 17.32], [1.06, 6.84, 18.04], [-1.98, 6.78, 18.56], [-4.58, 4.55, 19.42], [1.04, 10.13, 19.96], [0.91, 7.61, 20.58], [3.84, 7.91, 20.88], [1.16, 5.78, 21.2], [2.71, 6.11, 22.45], [-6.01, 4.58, 22.22], [-1.37, 5.66, 23.1], [1.32, 7.97, 24.08], [-1.3, 7.55, 23.67], [-4.17, 4.21, 24.13], [-6.25, 4.14, 25.55], [6.51, 4.36, 7.07], [3.18, 4.28, 7.39], [2.92, 1.95, 8.23], [-2.57, 7.99, 8.45], [-5.45, 5.69, 8.4], [-3.8, 5.61, 9.53], [4.86, 4.57, 9.56], [-8.0, 5.65, 10.65], [-5.12, 7.97, 10.83], [-1.95, 7.58, 11.05], [6.49, 4.48, 11.76], [3.44, 4.55, 12.29], [-4.96, 6.78, 13.15], [0.7, 1.18, 13.66], [-2.5, 9.39, 14.39], [3.6, 3.34, 14.63], [6.5, 5.64, 14.77], [8.14, 5.63, 15.85], [-6.37, 6.74, 15.85], [3.97, 5.64, 16.94], [-1.84, 9.0, 17.07], [4.26, 3.73, 17.32], [-4.74, 6.84, 18.04], [0.92, 1.12, 18.56], [-1.68, 10.21, 19.42], [4.01, 4.45, 19.92], [-5.15, 7.56, 20.6], [-1.75, 7.93, 20.95], [-4.74, 5.67, 21.02], [-3.09, 5.69, 22.04], [5.57, 4.29, 22.02], [-7.2, 5.82, 23.03], [-4.69, 8.08, 23.23], [1.45, 1.99, 23.36], [-1.68, 10.09, 24.14], [3.54, 4.17, 25.16], [0.7, 4.36, 7.07], [-2.62, 4.28, 7.39], [-2.89, 1.95, 8.23], [0.33, 2.32, 8.45], [6.15, 5.69, 8.4], [7.81, 5.61, 9.53], [-0.94, 4.57, 9.56], [3.6, 5.65, 10.65], [-2.22, 2.31, 10.83], [0.96, 1.92, 11.05], [0.69, 4.48, 11.76], [-2.36, 4.55, 12.29], [6.65, 6.78, 13.15], [3.6, 6.84, 13.66], [0.4, 3.73, 14.39], [-2.2, 3.34, 14.63], [0.69, 5.64, 14.77], [2.33, 5.63, 15.85], [5.23, 6.74, 15.85], [-1.83, 5.64, 16.94], [1.06, 3.34, 17.07], [-1.54, 3.73, 17.32], [6.87, 6.84, 18.04], [3.82, 6.78, 18.56], [1.23, 4.55, 19.42], [-1.86, 4.49, 19.9], [-2.16, 1.84, 20.73], [1.02, 2.41, 20.74], [6.77, 5.57, 21.11], [-0.25, 11.1, 22.24], [-0.18, 4.63, 21.98], [3.88, 5.82, 23.97], [-1.25, 2.35, 23.15], [5.67, 6.62, 24.14], [0.88, 3.65, 25.4], [-1.67, 4.56, 24.64], [5.43, 4.02, 42.84], [-1.22, 8.81, 43.32], [3.97, 5.6, 42.26], [3.4, 2.96, 42.46], [-2.96, 7.75, 41.68], [1.22, 4.97, 42.49], [-1.32, 7.44, 42.08], [-0.25, 4.2, 42.26], [-4.61, 7.23, 41.7], [2.7, 4.44, 41.85], [-1.34, 5.6, 41.63], [-0.11, 2.73, 41.19], [-5.11, 7.09, 40.0], [2.78, 4.26, 40.02], [-1.74, 5.59, 39.75], [-0.21, 2.76, 39.45], [3.79, 5.5, 39.17], [2.8, 2.71, 39.08], [5.43, 4.94, 39.27], [1.22, 2.18, 38.72], [-1.42, 7.19, 39.08], [-0.63, 4.42, 39.04], [-8.0, 5.91, 37.63], [-2.67, 8.77, 37.63], [-5.64, 5.92, 37.63], [3.68, 3.09, 37.63], [-0.52, 1.76, 36.21], [-1.43, 10.26, 36.22], [1.25, 4.11, 36.19], [-3.2, 6.94, 36.2], [2.88, 3.55, 36.14], [-4.84, 6.39, 36.15], [-0.24, 3.41, 35.65], [-1.72, 6.24, 35.65], [2.88, 1.95, 35.28], [3.87, 4.79, 35.28], [-0.49, 3.31, 33.88], [-1.48, 6.14, 33.88], [2.62, 1.86, 33.51], [4.11, 4.68, 33.51], [-0.49, 1.71, 33.02], [-1.48, 10.2, 33.01], [1.14, 1.16, 32.96], [5.59, 3.99, 32.96], [2.9, 3.5, 32.95], [-4.89, 6.33, 32.94], [-3.65, 7.83, 31.53], [1.68, 5.02, 31.53], [-1.29, 7.84, 31.53], [-0.68, 5.01, 31.53], [3.85, 3.75, 30.09], [-5.75, 6.66, 30.17], [-3.11, 6.04, 30.02], [1.15, 3.24, 29.93], [-1.5, 5.41, 30.02], [-0.47, 2.61, 30.02], [4.17, 5.37, 29.53], [2.69, 2.58, 29.43], [-1.33, 9.49, 29.14], [-0.4, 1.0, 29.14], [4.0, 5.36, 27.7], [3.17, 2.52, 27.66], [-1.43, 9.35, 27.37], [-0.24, 1.01, 27.33], [4.12, 3.75, 26.76], [-5.75, 6.57, 26.68], [-2.94, 8.91, 26.63], [1.25, 1.15, 26.52], [7.47, 5.34, 26.78], [-1.15, 2.43, 26.81], [-2.34, 6.78, 25.63], [-4.57, 6.61, 25.39], [-3.28, 4.02, 42.84], [-1.22, 3.15, 43.32], [-4.74, 5.6, 42.26], [3.4, 8.62, 42.46], [-2.96, 2.09, 41.68], [-7.48, 4.97, 42.49], [-1.32, 1.78, 42.08], [-0.25, 9.86, 42.26], [4.09, 7.23, 41.7], [-6.0, 4.44, 41.85], [7.37, 5.6, 41.63], [-0.11, 8.4, 41.19], [3.6, 7.09, 40.0], [-5.92, 4.26, 40.02], [6.96, 5.59, 39.75], [-0.21, 8.43, 39.45], [-4.92, 5.5, 39.17], [2.8, 8.37, 39.08], [-3.28, 4.94, 39.27], [1.22, 7.85, 38.72], [-1.42, 1.53, 39.08], [-0.63, 10.08, 39.04], [0.7, 5.91, 37.63], [-2.67, 3.1, 37.63], [3.06, 5.92, 37.63], [3.68, 8.76, 37.63], [-0.52, 7.42, 36.21], [-1.43, 4.6, 36.22], [1.25, 9.77, 36.19], [5.5, 6.94, 36.2], [2.88, 9.22, 36.14], [3.87, 6.39, 36.15], [-0.24, 9.07, 35.65], [6.99, 6.24, 35.65], [2.88, 7.62, 35.28], [-4.84, 4.79, 35.28], [-0.49, 8.97, 33.88], [7.23, 6.14, 33.88], [2.62, 7.52, 33.51], [-4.6, 4.68, 33.51], [-0.49, 7.38, 33.02], [-1.48, 4.54, 33.01], [1.14, 6.82, 32.96], [-3.11, 3.99, 32.96], [2.9, 9.17, 32.95], [3.82, 6.33, 32.94], [5.06, 7.83, 31.53], [-7.02, 5.02, 31.53], [-1.29, 2.17, 31.53], [-0.68, 10.67, 31.53], [-4.9, 3.75, 30.15], [3.02, 6.54, 30.17], [5.69, 6.05, 29.98], [1.16, 8.85, 30.26], [7.31, 5.44, 30.0], [-0.44, 8.27, 30.1], [-4.66, 5.41, 29.54], [2.63, 8.18, 29.68], [-1.59, 3.76, 29.23], [-0.36, 6.65, 29.33], [-5.29, 5.3, 27.87], [2.67, 8.02, 27.92], [-2.04, 3.81, 27.46], [-0.2, 6.48, 27.59], [-5.38, 3.74, 26.99], [2.73, 6.48, 27.01], [-3.64, 3.38, 26.89], [1.22, 5.69, 27.01], [-1.57, 5.47, 27.26], [-0.45, 8.02, 26.79], [5.57, 6.86, 26.33], [3.31, 7.04, 25.5]], "largest_force_eV_per_A": 0.057}, "notes_on_the_results": {"warnings": ["In the slab of CaAl₄O₇, the elements' potentials have shifted from the bulk's by amounts that differ by 0.33 eV, and their mean places its edges.", "CaAl₄O₇'s bare levels, and so the dipole, are those of its partly filled plane, and may be far from a real surface's. So may the line-up, where the crystals hardly bond.", "The joined cell has rearranged, moving an atom of O in Ba₂ZnO₃ by 1.5 Å, and another search could end elsewhere.", "The crystals have begun to react or mix, and the values include that. These atoms have lost at least half of their shortest bonds to their own crystal, and are bonded to the other: 1 O of Ba₂ZnO₃ (from Zn to Al)."]}, "run_times": ["structure search with the learned potential PET-MAD and D3 (252 atoms): 725 s on 16 vCPUs (Intel Xeon).", "r²SCAN+rVV10 potentials and edges of a bulk crystal in our DFT code, 2 runs (24 atoms): 5 to 14 s each on 16 vCPUs (AMD EPYC).", "HSE06 band edges of a bulk crystal in our DFT code (24 atoms): 9 s on 60 vCPUs (AMD EPYC).", "HSE06 band edges of a bulk crystal in our DFT code (24 atoms): 12 s on 16 vCPUs (AMD EPYC).", "r²SCAN+rVV10 relaxation of a slab in our DFT code, 3 runs (108 to 252 atoms): 119 to 770 s each on 16 vCPUs (Intel Xeon).", "r²SCAN+rVV10 single point of a slab in our DFT code, 3 runs (108 to 252 atoms): 44 to 146 s each on 16 vCPUs (AMD EPYC, Intel Xeon)."]}